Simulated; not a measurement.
{"reaction": "NiCp(NO) + HCOOH → Ni(HCOO)(NO) + CpH", "what": "Protolysis in the gas: the HCOO of HCOOH takes the place of Cp on Ni, and that leaves with its H.", "abbreviations": {"CpH": "cyclopentadiene, C5H6", "Cp": "cyclopentadienyl, C5H5", "HCOO": "formate"}, "about": "One reaction of two uncharged molecules in the gas. The first is a precursor for atomic layer or chemical vapour deposition, a fragment of one or the product of its earlier exchanges, and the other a co-reactant, etchant, by-product or radical that it may meet. Such reactions run where doses overlap, and are only analogues of those on a surface. The reaction was listed by rule, so the same pair may react faster in another way, and its molecules may never have been made. Each is taken as a monomer, though some, such as BH3 and many of Al's, dimerise. Formulas show which atoms are joined, and no multiple bonds.", "method": {"program": "PySCF 2.15.1, in Gaussian basis sets with density fitting. Elements beyond Kr have scalar-relativistic core potentials, and lighter ones no relativity.", "search": "The learned potential OrbMol-v2 searched each molecule's shapes, conformers and spins. It sought the path from random guesses with the bonds half made, and by drawing the free molecules together, and followed each saddle down on both sides. Isomers of one complex are taken to interconvert freely.", "structures": "The lowest few forms of each molecule and the lowest path's saddles were relaxed in ωB97X-D3(BJ), in def2-TZVP with def2-SVP on C and H. So were that path's intermediates, and the reactants' complex and the deepest one where the potential binds them by over 34 kJ/mol, in one whole spin. That functional also gave the harmonic vibrations (by finite differences), the dipoles, the Mayer bond orders and the Hirshfeld charges, whose free atoms are spherical, spin-restricted Hartree–Fock ones.", "energies": "Single points on those structures in def2-TZVPD, with no counterpoise correction. ωB97M-V is the main method, and each molecule has the spin that is lowest in it. Open shells are unrestricted, and so is a singlet saddle, pair's complex or molecule with a partly filled d shell, where ωB97X-D3(BJ) finds that lower. Those states were tested for stability only in that functional, from which the others start. The d⁰ molecules of Cr, Ru and Os were tested too, unless a doubt says otherwise, but are taken as open shells only where all four functionals prefer that by 8 kJ/mol or more, since exact exchange favours it. Other singlet molecules are restricted and untested. r²SCAN has no exact exchange, and usually puts barriers too low. Spin–orbit coupling is left out, but for the levels of free O, OH and halogen atoms, which are from separate first-order PBE0 runs in our DFT code.", "thermal_terms": "Ideal gases at 1 bar, of rigid rotors with unscaled harmonic vibrations, each in one conformer. The entropy of modes under about 100 cm⁻¹ is damped by Grimme's formula. All the methods share these terms.", "rates": "Transition-state theory from the free reactants over each saddle, with Eckart's tunnelling. That is in series with their meeting, as hard spheres 5 Å across, and with the products' parting, by detailed balance with such a meeting (or for a single product, with its falling apart at kT/h). They're forward rates, in the limit of high pressure, with any complex in a steady state. An error of 10 kJ/mol changes one eightfold at 300 °C. The shared entropies' error can be tenfold too, and isn't in the spread."}, "known_errors": ["Against measurements on small molecules, ωB97M-V missed three of our five marks. Its reaction enthalpies are off by 7 kJ/mol on average (8%) in 27 cases with no transition metal, which passed, and by 20 (24%) in 14 with one, which missed. Its 16 rates of abstraction are off threefold on average, which passed. Its 12 other rates are off twentyfold, and their changes between like cases by 106%, which missed. The worst are its only two of transition metals: Ti(NMe2)4 with NH3 is ten million times too slow, for no known reason, and Fe(CO)4 with H2, which changes spin, 20,000 times too fast. Its 20 activation energies are off by 7 kJ/mol (42%), which missed. In that order CCSD(T), which lacks that Ti case, is off by 6%, 16%, elevenfold, eightfold and 21%. Four more cases have no calculated rate. Nearly all the rates are of silanes and germanes, and none is of Mo, W, Ru, Rh or Ir, nor of an exchange between centres, a silylation, an addition to an oxo or a transfer of O.", "In 47 random cases with a rate, most of them small, a separate search from other random starts gave one over ten times higher in 1 (2%), by 300,000 times, and over ten times lower in 2.", "DFT refines only the potential's lowest saddle for a stage, unless that fails. "], "molecules": {"NiCp(NO)": {"spin": "singlet", "reacting_bonds": ["Ni–C 2.14 Å, order 0.35; summed over that group's 5 donor atoms, 1.74"], "charges_e": ["Ni +0.17"], "dipole_D": 1.14, "symmetry_number": 5}, "HCOOH": {"spin": "singlet", "reacting_bonds": ["H–O 0.97 Å, order 0.95"], "dipole_D": 1.52, "symmetry_number": 1}, "Ni(HCOO)(NO)": {"spin": "singlet", "reacting_bonds": ["Ni–O 2.02 Å, order 0.47; summed over that group's 2 donor atoms, 0.95"], "charges_e": ["Ni +0.31"], "dipole_D": 0.76, "symmetry_number": 2}, "CpH": {"spin": "singlet", "reacting_bonds": ["H–C 1.11 Å, order 0.92"], "dipole_D": 0.49, "symmetry_number": 2}}, "reaction_enthalpy_at_298_K_kJ_mol": {"ωB97M-V": 55.1, "PW6B95-D3(BJ)": 66.4, "PBE0-D3(BJ)": 66.2, "r²SCAN-D4": 89.7, "range": "34.6 kJ/mol, 50% of their mean size", "signs": "agree"}, "of_which_zero_point_kJ_mol": -5.4, "reaction_entropy_at_298_K_J_mol_K": 21.4, "ωB97M-V_reaction_free_energy_at_1_bar_kJ_mol": {"100 °C": 47.2, "200 °C": 45.1, "300 °C": 43.0, "400 °C": 41.0}, "paths": [{"whole_spin": "singlet", "tries": 128, "path": "The lowest found. A lower one may exist.", "stages": [{"saddle_between": "the reactants' complex and the products' complex, by descents in DFT", "imaginary_mode_cm-1": "1211i", "enthalpy_over_the_free_reactants_at_298_K_kJ_mol": {"ωB97M-V": 70.8, "PW6B95-D3(BJ)": 78.1, "PBE0-D3(BJ)": 68.4, "r²SCAN-D4": 81.0, "range": "12.6 kJ/mol, 17% of their mean size", "signs": "agree"}, "of_which_zero_point_kJ_mol": -15.0, "entropy_at_298_K_J_mol_K": -141.9, "parting": ["Ni–C 2.15 Å, order 0.38; summed over that group's 5 donor atoms, 1.16", "H–O 1.35 Å, order 0.35"], "forming": ["Ni–O 2.00 Å, order 0.43; summed over that group's 2 donor atoms, 0.46", "H–C 1.34 Å, order 0.54"], "charge_on_the_first_reactants_atoms_e": 0.17, "spin_on_them": -0.03, "structure_Å": "Ni 0.00 0.00 0.00; C 0.56 2.12 -1.26; H 1.55 2.53 -1.46; C -0.13 1.13 -2.10; H -0.10 1.21 -3.19; C -1.40 0.86 -1.42; H -2.21 0.24 -1.81; C -1.43 1.58 -0.22; H -2.25 1.60 0.50; C -0.20 2.36 -0.13; H 0.08 3.01 0.71; N -0.68 -1.13 1.26; O -1.75 -1.17 1.70; O 1.76 -0.94 -0.10; C 2.21 -1.18 -1.25; H 3.13 -1.81 -1.30; O 1.74 -0.77 -2.34; H 0.72 0.09 -2.14"}], "lowest_complexes_found": [{"what": "the products' complex", "enthalpy_over_the_free_reactants_at_298_K_kJ_mol": {"ωB97M-V": 1.5, "PW6B95-D3(BJ)": 16.1, "PBE0-D3(BJ)": 12.4, "r²SCAN-D4": 24.5, "range": "23.0 kJ/mol, 169% of their mean size", "signs": "too near zero to tell"}, "entropy_at_298_K_J_mol_K": -132.2, "parting": ["Ni–C 2.30 Å, order 0.29; summed over that group's 5 donor atoms, 0.59", "H–O 2.57 Å, order 0.00"], "forming": ["Ni–O 2.07 Å, order 0.41; summed over that group's 2 donor atoms, 0.82", "H–C 1.10 Å, order 0.90"], "charge_on_the_first_reactants_atoms_e": 0.27, "spin_on_them": 0.08}]}], "rates": {"°C": [100, 200, 300, 400], "log10_rate_constant_cm3_per_molecule_and_s": {"ωB97M-V": [-23.4, -21.3, -19.8, -18.8], "PW6B95-D3(BJ)": [-24.5, -22.1, -20.5, -19.4], "PBE0-D3(BJ)": [-23.4, -21.2, -19.8, -18.7], "r²SCAN-D4": [-25.2, -22.7, -20.9, -19.7], "range": [1.8, 1.5, 1.1, 1.0]}, "ωB97M-V_log10_chance_per_collision": [-14.0, -11.9, -10.5, -9.5], "ωB97M-V_limited_at_300_°C_by": "a saddle", "ωB97M-V_tunnelling_factor_at_the_highest_saddle": [2.4, 1.7, 1.5, 1.3]}, "doubts": ["Some of these results are doubtful; see the notes after them."], "notes_on_the_results": {"doubts": ["NiCp(NO) mixes spins (⟨S²⟩ is 0.83 in ωB97M-V, for 0), so one determinant describes it poorly, and nothing was projected out.", "Ni(HCOO)(NO) mixes spins (⟨S²⟩ is 0.90 in ωB97M-V, for 0), so one determinant describes it poorly, and nothing was projected out.", "The singlet saddle mixes spins (⟨S²⟩ is 0.92 in ωB97M-V, for 0), so one determinant describes it poorly, and nothing was projected out.", "A complex mixes spins (⟨S²⟩ is 1.13 in ωB97M-V, for 0), so one determinant describes it poorly, and nothing was projected out.", "On the potential the singlet saddle's descent towards the reactants stops in a strained form, about 43 kJ/mol over them. The way between the two wasn't sought, so the barrier may be higher."]}, "run_times": ["search over shapes, conformers and spins, with the learned potential OrbMol-v2, 4 runs (5 to 13 atoms): 20 to 45 s each on 4 vCPUs (AMD EPYC, Intel Xeon).", "ωB97X-D3(BJ) relaxations and vibrations, and single points in four functionals, in PySCF (13 atoms): 882 s on 8 vCPUs (AMD EPYC).", "ωB97X-D3(BJ) relaxations and vibrations, and single points in four functionals, in PySCF, 2 runs (5 to 11 atoms): 63 to 154 s each on 4 vCPUs (AMD EPYC).", "ωB97X-D3(BJ) relaxations and vibrations, and single points in four functionals, in PySCF (7 atoms): 673 s on 16 vCPUs (AMD EPYC).", "search for a reaction's path, with the learned potential OrbMol-v2, 2 runs (18 atoms): 535 to 558 s each on 16 vCPUs (AMD EPYC).", "ωB97X-D3(BJ) saddle search and vibrations, and single points in four functionals, in PySCF (18 atoms): 11,245 s on 8 vCPUs (AMD EPYC).", "ωB97X-D3(BJ) relaxation of a complex, its vibrations, and single points in four functionals, in PySCF (18 atoms): 5,258 s on 8 vCPUs (AMD EPYC)."]}